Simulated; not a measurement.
{"property": "cleavage", "host": "Al2O3", "host_structure": "corundum-type", "plane": "(0 1 -1 1)", "series": ["The cleavage of corundum-type Al2O3", "The cleavage of corundum-type crystals on (0 1 -1 1)"], "definition": "The work of separation is the energy to part the crystal at a cut, per unit area, and so is the sum of the two new faces' energies. The rigid one moves the two sides apart with no atom relaxed, and the traction is its slope with the opening. The cut is the one with the lowest relaxed work that was found in the plane's own cell, and the lowest work also counts any wider cell that was searched. Griffith's toughness is the stress intensity at which a sharp mode-I crack on this plane releases the lowest work, by anisotropic elasticity in plane strain. It is given as a range over the directions of the crack's front. It leaves out lattice trapping and plastic flow, so a ductile metal's real toughness is far higher. The z axis is the plane's normal, so a slab's upper face is (0 1 -1 1).", "method": "r²SCAN in VASP 6.6.1 (a patched build), on 90 atoms that are 11.8 Å thick, in a cell of 4.76 × 13.83 Å at 80°, with about 12.5 Å of vacuum once they're apart. The learned potential PET-MAD ranked 21 cuts of the plane's own cell, and searched the lowest for other forms, in 158 relaxations from shakes and bursts of heat. No wider cell was searched. r²SCAN then relaxed the starts that are listed, and every value and structure here is DFT's. No atom was added or removed, and a reconstruction of a longer period would be missed. Forms in which N or O pairs as in a molecule were left out, where there was any other. Proposed forms in which a layer peels off were left out, since in a metastable crystal they begin another phase. So were clean faces on which the search's heat or hard shakes had put an atom on another element's site, or sunk one metal below another, which takes diffusion. The slab's middle, with 24 of its atoms, was held as in the crystal. The rest was relaxed on 3 k-points, and the energy is on 9 k-points, with Gaussian smearing of 0.07 eV and, where its faces differ, a dipole correction. A relaxation had that only if the slab has a gap and its two vacuum levels differ by over 1 eV. The closed cell has the same points in the plane, and its cut was opened by lengthening its third vector, with fewer points along that as it opens. All values are from plane waves to 600 eV and the PAW datasets Al and O_GW_new. Stresses were corrected for the basis's Pulay stress. Moments, parallel on each face, were tried on the atoms that lose bonds, in the rigid cut and in any low slab with a gap under 0.6 eV. A magnetic state is given if it's over 4 meV lower, so where moments are just setting in, a traction can be too high by a few per cent of the peak. PBEsol and r²SCAN+rVV10 repeated the key energies, and the traction at r²SCAN's peak, as single points on its structures, strained to their own lattices, but for r²SCAN+rVV10, which is on r²SCAN's. HSE06 repeated the relaxed work on the unstrained structures and 5 k-points, with r²SCAN's change to the finer mesh added. The other functionals had the starting moments of r²SCAN's magnetic states, and tried no others. Bader's charges are from critic2. Neighbours are listed out to 2.26 Å, or to 1.22 times the nearest one's distance if that is more, and gaps are those on the k-mesh. There is no spin–orbit coupling, zero-point motion or temperature.", "known_errors": "On the cases calculated so far, the main method missed its check against published measurements, most of them taken from abstracts or at second hand: Griffith's toughness was off by 31% (0.18 MPa√m) at the median of 37 measured planes of brittle crystals, and too low in 25, and the order was right in 92% of the pairs whose measurements differ by over 30%. The plane of lowest toughness was one that is seen to cleave most readily in 36 of 47 crystals. In a sample of planes, a finer k-mesh or a thicker slab moved the work by under 1%, but by 3% where a face reconstructs deeply. Single points in a second code, our DFT code, on the same structures gave most works within 2%, and all within about 4%. With dispersion a slab still attracts its images: twice the vacuum raised such functionals' works by up to 0.013 J/m², which is 3% of a layered crystal's. A harder search of the wider cells was then added wherever a wider form competes, except in metallic elements, but such a plane may have a still lower one. The traction is that of the cut of the lowest rigid work, and on the learned potential another cut's peak is over 10% lower in 4% of planes.", "doubts": ["Some of these results are doubtful; see the notes after them."], "rigid_work_of_separation_J_per_m2": {"r2SCAN": 6.66, "PBEsol": 6.23, "r2SCAN+rVV10": 7.12}, "relaxed_work_of_separation_J_per_m2": {"r2SCAN": 4.61, "PBEsol": 4.35, "r2SCAN+rVV10": 5.09, "HSE06": 4.27}, "agreement_on_the_lowest_work": "The methods span 0.82 J/m², or 18% of their mean size.", "peak_traction_GPa": {"r2SCAN": 49.4, "PBEsol": 46.1, "r2SCAN+rVV10": 50.6}, "agreement_on_the_traction": "The methods span 4.5 GPa, or 9% of their mean size.", "opening_at_the_peak_r2SCAN_ang": 0.45, "Griffith_toughness_r2SCAN_MPa_sqrt_m": [1.41, 1.42], "stiffness_along_the_normal_r2SCAN_GPa": 470, "cut": {"bonds_broken_in_the_cell": "10 Al–O of 1.86 Å, 4 Al–O of 1.97 Å", "outermost_atoms": "1 O on both faces", "shape": "the sides interlock by 0.44 Å", "bonds_broken_per_nm2": 21.6, "rigid_work_per_broken_bond_r2SCAN_eV": 1.92}, "perfect_crystal_r2SCAN": {"space_group": "R-3c (167)", "conventional_cell_to_which_the_indices_refer": {"a_ang": 4.755, "c_ang": 12.986, "gamma": 120.0}, "gap_eV": 7.19, "atoms": [{"element": "O", "neighbours_ang": "2 Al at 1.855, 2 Al at 1.967", "bader_charge_e": -1.68}, {"element": "Al", "neighbours_ang": "3 O at 1.855, 3 O at 1.967", "bader_charge_e": 2.52}]}, "rigid_opening_r2SCAN": {"columns": ["opening_ang", "energy_J_per_m2", "traction_GPa", "gap_eV"], "rows": ["0 | 0.0 | -0.04 | 7.19", "0.15 | 0.259 | 31.0 | 6.93", "0.3 | 0.846 | 45.1 | 6.55", "0.45 | 1.563 | 49.4 | 6.06", "0.6 | 2.3 | 48.1 | 5.53", "0.8 | 3.206 | 42.2 | 4.82", "1.05 | 4.144 | 32.9 | 3.99", "1.4 | 5.083 | 21.4 | 3.03", "1.9 | 5.865 | 11.0 | 2.09", "2.6 | 6.358 | 4.2 | 1.39", "3.6 | 6.585 | 1.04 | 1.06", "apart | 6.662 | – | 1.03"]}, "starts_on_the_coarser_mesh_r2SCAN": [{"start": "the rigid cut", "cut": {"bonds_broken_in_the_cell": "12 Al–O of 1.86 Å, 4 Al–O of 1.97 Å", "outermost_atoms": "1 O on both faces", "shape": "the sides interlock by 1.20 Å"}, "work_J_per_m2": 4.91, "ended": "with atoms on other sites"}, {"start": "the rigid cut", "work_J_per_m2": 4.61, "ended": "as the one given"}, {"start": "another start's end, with its atoms renumbered", "work_J_per_m2": 4.91}, {"start": "the rigid cut", "cut": {"bonds_broken_in_the_cell": "8 Al–O of 1.86 Å, 10 Al–O of 1.97 Å", "outermost_atoms": "1 O on both faces", "shape": "the sides interlock by 0.65 Å"}, "work_J_per_m2": 5.1}, {"start": "the potential's lowest", "work_J_per_m2": 4.61}, {"start": "a shake of the best", "work_J_per_m2": 4.61}], "relaxed_slab_r2SCAN": {"slab_gap_eV": 4.2, "ionisation_energy_of_the_highest_filled_level_which_may_be_a_surface_state_eV": 6.29, "outermost_atoms_of_either_face": [{"element": "O", "depth_ang": 0.0, "moved_outwards_ang": -0.04, "moved_sideways_ang": 0.06, "neighbours_ang": "1 Al at 1.724, 1 Al at 1.925, 1 Al at 1.944", "bader_charge_e": -1.64}, {"element": "O", "depth_ang": 0.28, "moved_outwards_ang": 0.23, "moved_sideways_ang": 0.45, "neighbours_ang": "1 Al at 1.786, 1 Al at 1.840, 1 Al at 1.966", "bader_charge_e": -1.65}, {"element": "Al", "depth_ang": 0.41, "moved_outwards_ang": -0.3, "moved_sideways_ang": 0.27, "neighbours_ang": "1 O at 1.724, 1 O at 1.744, 1 O at 1.786, 1 O at 1.839", "bader_charge_e": 2.47}, {"element": "O", "depth_ang": 0.68, "moved_outwards_ang": -0.06, "moved_sideways_ang": 0.09, "neighbours_ang": "1 Al at 1.765, 1 Al at 1.870, 1 Al at 1.935", "bader_charge_e": -1.65}, {"element": "O", "depth_ang": 0.89, "moved_outwards_ang": 0.17, "moved_sideways_ang": 0.2, "neighbours_ang": "1 Al at 1.689, 1 Al at 1.787", "bader_charge_e": -1.62}], "structure": {"cell_ang": [[4.755, 0.0, 0.0], [2.378, 13.623, 0.0], [0.0, 0.0, 24.7]], "atoms_ang": ["O 1.457 5.142 7.178", "O -0.939 0.478 7.427", "O -0.677 14.593 6.287", "Al 0.159 1.622 6.701", "Al 0.154 15.555 7.758", "O 0.874 2.659 8.041", "O 1.348 16.572 6.571", "O -1.612 12.058 6.966", "Al -0.126 12.985 7.191", "Al 0.055 4.215 7.349", "O 1.623 0.199 8.699", "O -0.910 -4.385 8.673", "O -0.734 9.591 7.610", "Al 0.147 -3.125 7.789", "Al 0.031 10.492 9.140", "O 0.738 -2.271 9.356", "O 0.938 11.696 8.025", "O -1.596 7.137 8.262", "Al -0.121 8.074 8.438", "Al -0.001 -0.713 8.524", "O 1.651 -4.720 10.006", "O -0.949 -9.296 10.021", "O -0.825 4.629 8.817", "Al -0.089 -8.027 8.692", "Al -0.030 5.626 10.449", "O 0.723 -7.203 10.659", "O 0.896 6.807 9.349", "O -1.584 2.192 9.471", "Al 0.025 3.080 9.743", "Al 0.008 -5.640 9.798", "O 1.649 -9.677 11.272", "O -0.921 -14.252 11.378", "O -0.736 -0.266 10.157", "Al -0.001 -13.050 10.326", "Al 0.000 0.632 11.778", "O 0.728 -12.155 11.926", "O 0.943 1.846 10.734", "O -1.649 -2.725 10.830", "Al 0.000 -1.889 10.978", "Al 0.000 -10.513 11.123", "O 1.649 -14.633 12.580", "O -0.921 -19.208 12.686", "O -0.728 -5.203 11.484", "Al 0.000 -17.990 11.633", "Al 0.000 -4.324 13.086", "O 0.728 -17.111 13.235", "O 0.921 -3.106 12.032", "O -1.649 -7.681 12.138", "Al 0.000 -6.845 12.287", "Al 0.000 -15.469 12.432", "O 1.649 -19.589 13.889", "O -0.943 -24.160 13.985", "O -0.728 -10.159 12.793", "Al 0.000 -22.946 12.941", "Al 0.001 -9.264 14.393", "O 0.736 -22.048 14.562", "O 0.921 -8.063 13.341", "O -1.649 -12.637 13.447", "Al 0.000 -11.801 13.595", "Al 0.000 -20.425 13.740", "O 1.584 -24.506 15.248", "O -0.896 -29.121 15.370", "O -0.723 -15.111 14.060", "Al 0.030 -27.940 14.270", "Al 0.089 -14.288 16.026", "O 0.825 -26.943 15.901", "O 0.949 -13.018 14.698", "O -1.651 -17.594 14.713", "Al -0.008 -16.674 14.921", "Al -0.025 -25.394 14.976", "O 1.596 -29.452 16.456", "O -0.938 -34.010 16.694", "O -0.738 -20.043 15.362", "Al -0.031 -32.806 15.579", "Al -0.147 -19.189 16.930", "O 0.734 -31.905 17.109", "O 0.910 -17.929 16.045", "O -1.623 -22.513 16.020", "Al 0.001 -21.601 16.194", "Al 0.121 -30.388 16.281", "O 1.612 -34.372 17.753", "O -1.348 -38.886 18.147", "O -0.874 -24.973 16.677", "Al -0.154 -37.869 16.961", "Al -0.159 -23.936 18.017", "O 0.677 -36.907 18.432", "O 0.939 -22.792 17.292", "O -1.457 -27.456 17.541", "Al -0.055 -26.529 17.370", "Al 0.126 -35.299 17.528"]}}, "notes_on_the_results": {"doubts": ["The clean slab's relaxation reaches its held middle, whose bonds changed by up to 4.2% and whose forces reach 1.0 eV/Å. So a thicker slab may give a lower work."]}, "run_times": ["r²SCAN relaxation of the crystal, in VASP (10 atoms): 215 s on 32 vCPUs (Intel Xeon).", "a search of cuts and their faces on the learned potential PET-MAD (90 atoms): 1,362 s on 16 vCPUs (AMD EPYC).", "r²SCAN relaxation of a slab, in VASP, 5 runs (90 atoms): 1,548 to 12,735 s each on 32 vCPUs (AMD EPYC, Intel Xeon).", "r²SCAN relaxation of a slab, from a shake, in VASP (90 atoms): 4,264 s on 32 vCPUs (AMD EPYC).", "r²SCAN single point of a slab, in VASP, 6 runs (90 atoms): 425 to 3,715 s each on 32 vCPUs (AMD EPYC, Intel Xeon).", "r²SCAN single point of the closed cell, in VASP, 2 runs (90 atoms): 153 to 617 s each on 32 vCPUs (AMD EPYC).", "r²SCAN single point of a partly opened cut, in VASP, 10 runs (90 atoms): 257 to 1,698 s each on 32 vCPUs (AMD EPYC, Intel Xeon).", "PBEsol relaxation of the crystal, in VASP (10 atoms): 32 s on 32 vCPUs (AMD EPYC).", "PBEsol single point of the closed cell, in VASP (90 atoms): 342 s on 32 vCPUs (Intel Xeon).", "PBEsol single point of a slab, in VASP, 2 runs (90 atoms): 649 to 936 s each on 32 vCPUs (AMD EPYC).", "PBEsol single point of a partly opened cut, in VASP (90 atoms): 644 s on 32 vCPUs (Intel Xeon).", "r²SCAN+rVV10 single point of the closed cell, in VASP (90 atoms): 378 s on 32 vCPUs (Intel Xeon).", "r²SCAN+rVV10 single point of a slab, in VASP, 2 runs (90 atoms): 1,130 to 1,404 s each on 32 vCPUs (AMD EPYC, Intel Xeon).", "r²SCAN+rVV10 single point of a partly opened cut, in VASP (90 atoms): 662 s on 32 vCPUs (AMD EPYC).", "HSE06 single point of the closed cell, in VASP (90 atoms): 3,441 s on 32 vCPUs (AMD EPYC).", "HSE06 single point of a slab, in VASP (90 atoms): 7,567 s on 32 vCPUs (AMD EPYC).", "r²SCAN phonons and stiffness of the unstrained crystal, in VASP (20 atoms): 1,022 s on 32 vCPUs (AMD EPYC)."]}